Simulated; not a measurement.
{"step": "CCHCHCHCC* → CCHCHCHC* + C*", "face": "RuAl(110)", "method": "r²SCAN+rVV10 single points in two plane-wave PAW programs, our DFT code and VASP 6.6.1 (at 600 eV, mostly on its GW or hard potentials, with real-space projectors and from a rough start in RPBE), on a saddle and the minima on its two sides, as rev-vdW-DF2 made them from a learned potential's path. They share the slab of 64 atoms, the k-mesh and the smearing. Both values are without spin, so that they can be compared. rev-vdW-DF2 found no moment at the saddle, though r²SCAN may have a lower, magnetic state. The minima needn't be the lowest states of the reactants and products, and a star marks what is adsorbed. This tests the programs, and says nothing of the functional's own error.", "bonded": {"before": "C to 2 Al and 2 Ru; C to 1 Al and 1 Ru; C to 1 Al and 2 Ru", "top": "C to 2 Al and 2 Ru; C to 1 Al and 2 Ru (×2)", "after": "C to 2 Al and 3 Ru; C to 1 Al and 2 Ru (×2)"}, "top_above_the_minimum_before_it_eV": {"our DFT code": 0.408, "VASP": 0.402, "difference": "0.006 eV, 1.5% of their mean size"}, "top_above_the_minimum_after_it_eV": {"our DFT code": 1.096, "VASP": 1.081, "difference": "0.015 eV, 1.4% of their mean size"}, "run_times": ["r²SCAN+rVV10 single point on a slab in our DFT code, with a search for lower electronic states, 3 runs (73 atoms): 82 to 207 s each on 16 vCPUs (AMD EPYC, Intel Xeon)."]}